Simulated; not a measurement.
{"formula": "Pd2ZrSi", "space_group": "Cmcm", "property": "Bader charges", "method": {"name": "r²SCAN, with Bader's analysis of the density", "program": "our DFT code", "known_error": "In our tests on over 100 crystals, our DFT code's and VASP's mean charges of an element differed by 0.01 e in the median, and by about 0.3 e at most, in perchlorates, where our DFT code's match a calculation with all the electrons."}, "notes": ["A Bader charge is not an oxidation state: in a salt it's usually smaller, and in an alloy it also counts how the atoms share the space.", "Our own script averages the atoms' charges, and gives any maximum of the density on a bond between two like atoms of a non-metal or metalloid to those atoms.", "Electrons between the atoms, as in an electride, count as an atom's unless the density has a maximum there."], "values": {"mean_charges_e": {"Pd": -0.9, "Zr": 1.73, "Si": 0.08}, "mean_basin_volumes_Å3": {"Pd": 18.6, "Zr": 13.8, "Si": 13.2}}, "structure": {"cell": {"a": 3.832, "b": 9.651, "c": 6.938}, "sites": [["Pd", "8f", 0, 0.1405, 0.0514], ["Zr", "4c", 0, 0.4407, 0.25], ["Si", "4c", 0, 0.7257, 0.25]], "relaxed_in": "r²SCAN", "starting_structure": "a guess, made by putting other elements into a known structure and scaling its cell"}, "ground_state": {"method": "r²SCAN", "program": "our DFT code", "energy_above_hull_meV_per_atom": 63, "magnetic_order": "none"}, "run_times": {"this_property": ["Our DFT code, r²SCAN single point with Bader charges (8 atoms, 750 k-points): 28 s on 4 vCPUs (AMD EPYC)."]}}